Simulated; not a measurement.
{"series": "Paramagnetic pairs with Mg on a site of Ti in rutile TiO₂, at the charge 0", "what_changes": "its partner (a small v is a vacancy)", "about": "These values are gathered from the members' own records, and the series may have further members that aren't given here. A pair of members is compared in the methods that have both. The methods disagree on it if two put it in opposite orders, each by more than any stated margin, and it's otherwise too close to tell if one is within that margin. Signs are counted likewise. A percentage is null where the mean size is within the margin. Agreement between methods doesn't show that they're right.", "quantities": [{"quantity": "the principal hyperfine coupling of ¹⁷O, for the shell and along the axis where it's largest in HSE06, in MHz", "methods_and_checks": ["These are calculated by DFT in VASP, in HSE06, a dielectric-dependent PBE0, r²SCAN and PBEsol, all at HSE06's static structure, with no spin–orbit coupling. Even in the hybrids, a small isotropic part can be off by tens of per cent or more for that reason, as each record's tests on radicals show. Each cell has one k-point. For the same spin density a coupling goes as 1/S. Against measured couplings, HSE06's median error in size was 7% for nuclei other than transition-metal guests' own, which passed our check, and 39% for those, which missed it: d³ and d⁵ ions were too small, and the d⁷ and d⁸ ions of Co, Ni and Cu too large."], "members": [{"member": "Al_Ti, S = 1/2", "note": "perhaps not the lowest state", "HSE06": -215.0, "DD-PBE0": -194.0, "r²SCAN": -219.0, "PBEsol": -155.0}, {"member": "F_O, S = 1/2", "note": "never the lowest charge", "HSE06": -309.0, "DD-PBE0": -283.0, "r²SCAN": -333.0, "PBEsol": -184.0}, {"member": "H_i, S = 1/2", "note": "never the lowest charge", "HSE06": -310.0, "DD-PBE0": -286.0, "r²SCAN": -339.0, "PBEsol": -187.0}], "agreement": {"margin": 1.0, "all methods": {"on_each_member's_sign": {"agree": 3, "disagree": 0}, "on_each_pair's_order": {"agree": 2, "disagree": 0, "too_close_to_tell": 1}}, "DD-PBE0 against HSE06": {"on_each_member's_sign": {"agree": 3, "disagree": 0}, "on_each_pair's_order": {"agree": 2, "disagree": 0, "too_close_to_tell": 1}, "mean_difference": 23.7, "mean_absolute_difference_as_percent_of_the_mean_size": 8.5, "mean_absolute_difference_in_changes_between_members_as_percent_of_their_mean_size": 5.3}, "r²SCAN against HSE06": {"on_each_member's_sign": {"agree": 3, "disagree": 0}, "on_each_pair's_order": {"agree": 2, "disagree": 0, "too_close_to_tell": 1}, "mean_difference": -19.0, "mean_absolute_difference_as_percent_of_the_mean_size": 6.8, "mean_absolute_difference_in_changes_between_members_as_percent_of_their_mean_size": 26.3}, "PBEsol against HSE06": {"on_each_member's_sign": {"agree": 3, "disagree": 0}, "on_each_pair's_order": {"agree": 2, "disagree": 0, "too_close_to_tell": 1}, "mean_difference": 103.0, "mean_absolute_difference_as_percent_of_the_mean_size": 36.9, "mean_absolute_difference_in_changes_between_members_as_percent_of_their_mean_size": 68.4}}}, {"quantity": "the principal hyperfine coupling of ⁴⁷Ti, for the shell and along the axis where it's largest in HSE06, in MHz", "methods_and_checks": ["These are calculated by DFT in VASP, in HSE06, a dielectric-dependent PBE0, r²SCAN and PBEsol, all at HSE06's static structure, with no spin–orbit coupling. Even in the hybrids, a small isotropic part can be off by tens of per cent or more for that reason, as each record's tests on radicals show. Each cell has one k-point. For the same spin density a coupling goes as 1/S. Against measured couplings, HSE06's median error in size was 7% for nuclei other than transition-metal guests' own, which passed our check, and 39% for those, which missed it: d³ and d⁵ ions were too small, and the d⁷ and d⁸ ions of Co, Ni and Cu too large."], "members": [{"member": "Al_Ti, S = 1/2", "note": "perhaps not the lowest state", "HSE06": -1.31, "DD-PBE0": -1.59, "r²SCAN": -1.85, "PBEsol": -1.77}, {"member": "F_O, S = 1/2", "note": "never the lowest charge", "HSE06": 4.21, "DD-PBE0": 3.68, "r²SCAN": 5.7, "PBEsol": 2.63}, {"member": "H_i, S = 1/2", "note": "never the lowest charge", "HSE06": 3.82, "DD-PBE0": 3.37, "r²SCAN": 5.12, "PBEsol": 2.51}], "agreement": {"margin": 1.0, "all methods": {"on_each_member's_sign": {"agree": 3, "disagree": 0}, "on_each_pair's_order": {"agree": 2, "disagree": 0, "too_close_to_tell": 1}}, "DD-PBE0 against HSE06": {"on_each_member's_sign": {"agree": 3, "disagree": 0}, "on_each_pair's_order": {"agree": 2, "disagree": 0, "too_close_to_tell": 1}, "mean_difference": -0.42, "mean_absolute_difference_as_percent_of_the_mean_size": 13.5, "mean_absolute_difference_in_changes_between_members_as_percent_of_their_mean_size": 4.5}, "r²SCAN against HSE06": {"on_each_member's_sign": {"agree": 3, "disagree": 0}, "on_each_pair's_order": {"agree": 2, "disagree": 0, "too_close_to_tell": 1}, "mean_difference": 0.75, "mean_absolute_difference_as_percent_of_the_mean_size": 35.7, "mean_absolute_difference_in_changes_between_members_as_percent_of_their_mean_size": 36.8}, "PBEsol against HSE06": {"on_each_member's_sign": {"agree": 3, "disagree": 0}, "on_each_pair's_order": {"agree": 2, "disagree": 0, "too_close_to_tell": 1}, "mean_difference": -1.12, "mean_absolute_difference_as_percent_of_the_mean_size": 35.9, "mean_absolute_difference_in_changes_between_members_as_percent_of_their_mean_size": 20.3}}}]}